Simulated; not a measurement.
{"series": "Pairs of La on a site of Zr with a defect on a site of Hf in polar Hf0.5Zr0.5O2 with its cations ordered, at the charge -2", "what_changes": "the partner", "about": "These values are gathered from the members' own records, and the series may have further members that aren't given here. A pair of members is compared in the methods that have both. The methods disagree on it if two put it in opposite orders, each by more than any stated margin, and it's otherwise too close to tell if one is within that margin. Signs are counted likewise. A percentage is null where the mean size is within the margin. Agreement between methods doesn't show that they're right.", "quantities": [{"quantity": "the relaxation volume with the Fermi level tied to the valence band's edge, in Å³", "methods_and_checks": ["Plane-wave PAW DFT, from supercells' stresses, with each method on its own lattice. Against measurements, and as a share of their mean size, HSE06 missed the volumes of 12 dopants in Si, Ge, GaAs and diamond by 20% on average, the pressure shifts of 16 levels in Si, Ge, GaAs and InP by 19%, and the traceless dipoles of 6 defects in Si and diamond by 26%, with every clear sign right. Most of those levels' shifts are largely the band's own. No other host was checked, and so no oxide or nitride."], "members": [{"member": "La on a site of Hf", "note": "In the search this pair lay above its separated parts at every Fermi level, so it isn't bound, and would last only while they can't move.", "HSE06": 29.2, "DD-r²SCAN": 29.5, "r²SCAN": 29.6}, {"member": "Sc on a site of Hf", "note": "In the search this pair lay above its separated parts at every Fermi level, so it isn't bound, and would last only while they can't move.", "HSE06": 14.6, "DD-r²SCAN": 14.7, "r²SCAN": 14.7}, {"member": "Ti on a site of Hf", "HSE06": 13.2, "DD-r²SCAN": 13.3, "r²SCAN": 13.1}, {"member": "Y on a site of Hf", "note": "In the search this pair lay above its separated parts at every Fermi level, so it isn't bound, and would last only while they can't move.", "HSE06": 21.7, "DD-r²SCAN": 21.9, "r²SCAN": 22.0}], "agreement": {"margin": 0.7, "all methods": {"on_each_member's_sign": {"agree": 4, "disagree": 0}, "on_each_pair's_order": {"agree": 6, "disagree": 0}}, "DD-r²SCAN against HSE06": {"on_each_member's_sign": {"agree": 4, "disagree": 0}, "on_each_pair's_order": {"agree": 6, "disagree": 0}, "mean_difference": 0.175, "mean_absolute_difference_as_percent_of_the_mean_size": 0.9, "mean_absolute_difference_in_changes_between_members_as_percent_of_their_mean_size": 1.3}, "r²SCAN against HSE06": {"on_each_member's_sign": {"agree": 4, "disagree": 0}, "on_each_pair's_order": {"agree": 6, "disagree": 0}, "mean_difference": 0.175, "mean_absolute_difference_as_percent_of_the_mean_size": 1.1, "mean_absolute_difference_in_changes_between_members_as_percent_of_their_mean_size": 3.1}}}]}